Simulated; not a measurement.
{"series": "Local modes of Sc_Si–F_i in 4H-SiC, by charge", "what_changes": "the charge", "about": "These values are gathered from the members' own records, and the series may have further members that aren't given here. A pair of members is compared in the methods that have both. The methods disagree on it if two put it in opposite orders, each by more than any stated margin, and it's otherwise too close to tell if one is within that margin. Signs are counted likewise. A percentage is null where the mean size is within the margin. Agreement between methods doesn't show that they're right.", "quantities": [{"quantity": "the harmonic wavenumber of the highest local vibrational mode of the defect's light atoms and their neighbours, in cm⁻¹", "methods_and_checks": ["Plane-wave PAW DFT in VASP, by finite displacements, in cells of 64 to 224 sites. Each method relaxes the defect itself, on one fixed lattice. A mode counts as local only outside the host's phonon bands, so a defect with none may still vibrate faster than one whose mode lies in a gap between them. Another method's value is for the mode that is highest in r²SCAN, though it may not be that method's own highest. It's r²SCAN's value times their ratio, which may be from a smaller cell or fewer k-points. A small v is a vacancy. For modes of heavier atoms, r²SCAN passed a check against 45 measured lines in semiconductors, with none in an oxide. It found no mode for one. Its harmonic values of the rest were 2.0% off on average and 9% at worst, and its changes between defects in one host were 8% off, with the right sign in 269 of the 270 that were over 3%. HSE06 was about 2% off, and PBEsol and RPBE 3 to 4% too low."], "members": [{"member": "-2", "note": "In r²SCAN it lies 10% above the host's phonon bands. It's mostly a motion of the atoms about the light ones.", "r²SCAN": 1056.0, "HSE06": 1060.0, "PBEsol": 1035.0, "RPBE": 1042.0}, {"member": "0", "note": "In r²SCAN it lies 8% above the host's phonon bands. The light atom with the largest share is F (52%), which is nearest to C at 1.43 Å and Sc at 1.87 Å.", "r²SCAN": 1034.0, "HSE06": 1087.0, "PBEsol": 1009.0, "RPBE": 987.0}, {"member": "+1", "note": "In r²SCAN no such mode was found."}], "agreement": {"margin": 10.0, "all methods": {"on_each_member's_sign": {"agree": 2, "disagree": 0}, "on_each_pair's_order": {"agree": 0, "disagree": 1}}, "HSE06 against r²SCAN": {"on_each_member's_sign": {"agree": 2, "disagree": 0}, "on_each_pair's_order": {"agree": 0, "disagree": 1}, "mean_difference": 28.5, "mean_absolute_difference_as_percent_of_the_mean_size": 2.7, "mean_absolute_difference_in_changes_between_members_as_percent_of_their_mean_size": 222.7}, "PBEsol against r²SCAN": {"on_each_member's_sign": {"agree": 2, "disagree": 0}, "on_each_pair's_order": {"agree": 1, "disagree": 0}, "mean_difference": -23.0, "mean_absolute_difference_as_percent_of_the_mean_size": 2.2, "mean_absolute_difference_in_changes_between_members_as_percent_of_their_mean_size": 18.2}, "RPBE against r²SCAN": {"on_each_member's_sign": {"agree": 2, "disagree": 0}, "on_each_pair's_order": {"agree": 1, "disagree": 0}, "mean_difference": -30.5, "mean_absolute_difference_as_percent_of_the_mean_size": 2.9, "mean_absolute_difference_in_changes_between_members_as_percent_of_their_mean_size": 150.0}}}]}